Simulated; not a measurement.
{"property": "nucleation of a metal on a surface: a small cluster, flat against heaped", "metal": "Fe", "atoms": 4, "substrate": "monolayer 1T-HfS₂", "series": ["Fe clusters on monolayer 1T-HfS₂, by the number of atoms", "Clusters of 4 atoms on monolayer 1T-HfS₂, by the metal", "Clusters of 4 Fe atoms, by the substrate"], "slab": "It's one free-standing layer. Its cell has 48 atoms.", "method": "Plane-wave PAW DFT, with a dipole correction, a 2×2 k-mesh and 0.03 eV of Gaussian smearing, from which the energies are extrapolated to none. r²SCAN+rVV10 (cutoff 510 eV) chose the structures. PBEsol (420 eV) and rev-vdW-DF2 (420 eV) relaxed those again wherever they give a value, with no wider search. Each of these has its own lattice constant. HSE06+D3(BJ) (420 eV) gives single points on r²SCAN+rVV10's structures. In the DFT code each final energy had a search for lower electronic states with collinear spins, which doesn't try every magnetic order. There is no spin–orbit, zero-point or thermal term, and no vibrations were calculated. The free atom is in each method's lowest state, which needn't be the real atom's.", "search": "The learned potentials PET-MAD-S v1.6.0 and PET-OMat-S v1.0.0 (with D3) and a third one relaxed 490 random, grown and altered starts, and any that split or came within 4.3 Å of its periodic image was dropped. r²SCAN+rVV10 at 450 eV on a 1×1 k-mesh shifted off Γ began to relax 18 of their low structures, and went on with 6, of which 4 had the full settings. A potential also chose some of the relaxations' steps, but every structure here ends on DFT's own forces (at most 0.06 eV/Å, or 0.08 in the other relaxed methods).", "definitions": "A cluster is heaped if an atom sits on top of others, or stands over 1.2 Å above one and clearly further from the slab, so an upright one counts. Any other is called flat, and can be tilted, puckered or even three-dimensional. Either may be a saddle. One under which a bond of the slab has parted counts apart, as reacted. Reactions, alloying and defects weren't searched for. But for their difference, the energies are of the lower of flat and heaped, and a positive binding is a gain.", "known_errors": "This method missed our own marks against measurements. In r²SCAN+rVV10, dimers' binding on metals had a median error of 47% (0.09 eV; always guessing the measured median gives 34%), too strong in 6 of 14, with the right sign in 10 of 11 changes over 0.1 eV. Lone atoms' binding, nearly all on metals, had a median error of 26% (0.53 eV; always guessing the measured median gives 15%), too strong in 21 of 26, with the right sign in 48 of 62 changes over 0.1 eV. Whether the flat cluster of six is the lower gave the observed wetting in 50 of 59 pairs, and wrongly said 'wets' in 9 and 'does not wet' in 0, while guessing that metals alone are wetted gets 50. No nitride, silica or passivated face was among these. A search of twice the effort from another seed, on 25 random pairs of this sort, ended over 0.1 eV lower for 8 of 129 structures and as much higher for 1 (by at most 1.2 eV, or 11% of that one's binding against free atoms). It found 6 forms that the first hadn't, and missed 3. With a denser mesh (and a metal one layer thicker) or a wider sheet, the binding per atom of 12 clusters of four against free atoms moved by at most 0.09 eV (2%). Heaped less flat moved by at most 0.11 eV (10% of its mean size), but for one case whose new search missed the lowest heap, by 2.0 eV.", "doubts": ["Some of these results are doubtful; see the notes after them."], "energies_eV": {"heaped less flat, for the whole cluster (positive if flat is lower)": {"r²SCAN+rVV10": 0.57, "PBEsol": 1.62, "rev-vdW-DF2": 1.1, "HSE06+D3(BJ)": 0.16}, "binding per atom, against lone adatoms": {"r²SCAN+rVV10": -0.38, "PBEsol": -0.26, "rev-vdW-DF2": -0.25, "HSE06+D3(BJ)": -0.42}, "binding of the last atom, against a lone adatom": {"r²SCAN+rVV10": -0.36, "PBEsol": -0.11, "rev-vdW-DF2": -0.13}, "energy per atom over the bulk metal": {"r²SCAN+rVV10": 1.65, "PBEsol": 1.24, "rev-vdW-DF2": 1.39}, "binding per atom, against free atoms": {"r²SCAN+rVV10": 3.23, "PBEsol": 4.41, "rev-vdW-DF2": 3.64, "HSE06+D3(BJ)": 2.21}, "binding against two clusters, of 2 and 2 atoms": {"r²SCAN+rVV10": 0.59, "PBEsol": 0.91, "rev-vdW-DF2": 0.8, "HSE06+D3(BJ)": -0.08}}, "agreement_on_the_sign": {"heaped less flat, for the whole cluster (positive if flat is lower)": "all 4 methods agree", "binding per atom, against lone adatoms": "all 4 methods agree"}, "reacted_over_the_lowest_intact_in_r²SCAN+rVV10_eV": -0.01, "structures_in_r²SCAN+rVV10": {"surface_cell_ang": [[14.53, 0.0], [7.27, 12.59]], "flat": {"shape": "planar", "raised_atoms": 0, "distances_between_neighbours_ang": [2.33, 2.33, 2.33], "each_atom's_nearest_in_the_slab_ang": ["S 2.18, S 2.24, S 2.24", "S 2.39, S 2.39, S 2.40, Hf 2.65", "S 2.18, S 2.24, S 2.24", "S 2.18, S 2.24, S 2.24"], "heights_over_the_clean_slab's_highest_atom_but_H_ang": [0.59, 1.21, 0.59, 0.59], "largest_move_of_a_slab_atom_but_H_ang": 0.23, "bader_charge_e": 1.6, "atoms'_Hirshfeld_moments_muB": [2.3, 2.5, 2.3, 2.3], "moment_of_the_cell_muB": 8.0, "highest_filled_and_lowest_empty_level_on_the_mesh_from_the_vacuum_eV": [-5.12, -4.44], "binding_within_the_cluster_lifted_off_and_frozen_eV": 4.95, "binding_of_that_frozen_cluster_to_the_slab_eV": 7.98, "distance_to_its_periodic_image_ang": 10.6, "atoms_from_its_middle_ang": ["Fe 1.94 -1.12 -0.16", "Fe 0.00 0.00 0.47", "Fe -1.94 -1.12 -0.16", "Fe 0.00 2.24 -0.16"], "nearest_slab_atoms_ang": ["S 3.77 -2.17 -0.73", "S 0.00 4.35 -0.73", "S -3.77 -2.18 -0.72", "S 1.88 1.09 -0.54", "S 0.00 -2.18 -0.54", "S -1.88 1.09 -0.54", "Hf 0.00 0.00 -2.18", "Hf 1.81 -3.13 -2.18", "Hf -1.80 3.13 -2.18", "Hf -1.81 -3.13 -2.18", "Hf 3.62 -0.01 -2.18", "Hf -3.62 -0.01 -2.18", "Hf 1.80 3.13 -2.18"]}, "heaped": {"shape": "three-dimensional", "raised_atoms": 1, "distances_between_neighbours_ang": [2.29, 2.34, 2.34, 2.42, 2.42], "each_atom's_nearest_in_the_slab_ang": ["S 2.30, S 2.39, S 2.43, Hf 2.62", "S 2.24, S 2.24", "S 2.30, S 2.39, S 2.43, Hf 2.62", "S 2.75"], "heights_over_the_clean_slab's_highest_atom_but_H_ang": [1.07, 0.94, 1.07, 2.6], "largest_move_of_a_slab_atom_but_H_ang": 0.14, "bader_charge_e": 1.52, "atoms'_Hirshfeld_moments_muB": [2.8, 2.5, 2.8, 3.5], "moment_of_the_cell_muB": 12.0, "work_function_eV": 4.35, "binding_within_the_cluster_lifted_off_and_frozen_eV": 6.67, "binding_of_that_frozen_cluster_to_the_slab_eV": 5.69, "distance_to_its_periodic_image_ang": 10.8, "atoms_from_its_middle_ang": ["Fe 1.20 1.47 -0.35", "Fe -0.95 0.55 -0.48", "Fe -0.67 -1.78 -0.35", "Fe 0.42 -0.24 1.18"], "nearest_slab_atoms_ang": ["S -2.58 -0.73 -1.34", "S -0.66 2.60 -1.34", "S -0.67 -3.84 -1.38", "S 2.99 2.50 -1.37", "S 1.25 -0.72 -1.40", "Hf -0.67 -1.67 -2.96", "Hf 1.10 1.42 -2.96", "Hf -2.50 1.44 -2.83"]}, "reacted": {"shape": "three-dimensional", "distances_between_neighbours_ang": [2.39, 2.39, 2.39, 2.58, 2.58, 2.59], "each_atom's_nearest_in_the_slab_ang": ["S 2.33, S 2.33, S 2.38, Hf 2.55, Hf 2.64, Hf 2.64", "S 2.33, S 2.33, S 2.38, Hf 2.55, Hf 2.64, Hf 2.64", "S 2.33, S 2.33, S 2.38, Hf 2.55, Hf 2.64, Hf 2.64", "S 2.43, S 2.43, S 2.43"], "heights_over_the_clean_slab's_highest_atom_but_H_ang": [-0.89, -0.89, -0.89, 0.98], "slab_bonds_parted": {"Hf–S": 3}, "largest_move_of_a_slab_atom_but_H_ang": 1.52, "bader_charge_e": 1.34, "atoms'_Hirshfeld_moments_muB": [2.0, 2.0, 2.0, 3.1], "moment_of_the_cell_muB": 8.0, "highest_filled_and_lowest_empty_level_on_the_mesh_from_the_vacuum_eV": [-4.94, -4.7], "distance_to_its_periodic_image_ang": 11.9, "atoms_from_its_middle_ang": ["Fe -1.29 -0.75 -0.47", "Fe 0.00 1.49 -0.47", "Fe 1.29 -0.75 -0.47", "Fe 0.00 0.00 1.40"], "nearest_slab_atoms_ang": ["S -2.01 1.16 0.67", "S 2.00 1.16 0.67", "S 0.00 -2.32 0.67", "S -2.12 -1.22 -2.64", "S 2.12 -1.22 -2.64", "S 0.00 2.45 -2.64", "Hf 0.00 0.00 -2.53", "Hf -1.92 3.20 -1.07", "Hf 1.81 -3.27 -1.07", "Hf 3.74 0.06 -1.07", "Hf 1.92 3.20 -1.07", "Hf -3.74 0.06 -1.07", "Hf -1.81 -3.27 -1.07", "S 0.00 4.07 0.41", "S 3.53 -2.04 0.41", "S -3.53 -2.04 0.41"]}}, "states_in_HSE06+D3(BJ)": {"flat": {"moment_of_the_cell_muB": 8.0, "highest_filled_and_lowest_empty_level_on_the_mesh_from_the_vacuum_eV": [-5.09, -4.2]}, "heaped": {"moment_of_the_cell_muB": 12.0, "work_function_eV": 4.18}, "clean slab": {"band_edges_from_the_vacuum_on_a_3x3_mesh_through_Gamma_eV": [-7.02, -4.89]}, "D3's_part_of_heaped_less_flat_which_can_jump_with_coordination_eV": 0.08}, "lone_adatom": {"binding_against_the_free_atom_eV": {"r²SCAN+rVV10": 3.61, "PBEsol": 4.67, "rev-vdW-DF2": 3.88, "HSE06+D3(BJ)": 2.63}, "in_r²SCAN+rVV10": {"each_atom's_nearest_in_the_slab_ang": ["S 2.22, S 2.22, S 2.22"], "heights_over_the_clean_slab's_highest_atom_but_H_ang": [0.52], "largest_move_of_a_slab_atom_but_H_ang": 0.1, "bader_charge_e": 0.56, "atoms'_Hirshfeld_moments_muB": [2.5], "moment_of_the_cell_muB": 2.0, "highest_filled_and_lowest_empty_level_on_the_mesh_from_the_vacuum_eV": [-5.71, -4.84]}}, "free_atom's_unpaired_electrons": {"r²SCAN+rVV10": 4.0, "PBEsol": 4.0, "rev-vdW-DF2": 4.0, "HSE06+D3(BJ)": 4.0}, "bulk_metal_cohesive_energy_eV": {"r²SCAN+rVV10": 4.88, "PBEsol": 5.66, "rev-vdW-DF2": 5.03}, "clean_slab_in_r²SCAN+rVV10": {"band_edges_from_the_vacuum_on_a_3x3_mesh_through_Gamma_eV": [-6.71, -5.08]}, "other_runs": "Those of the lone adatom, the clean slab and the other references are in this pair's record of two atoms, and each smaller cluster's in its own.", "notes_on_the_results": {"doubts": ["With 2 Fe a reacted structure lies lower in r²SCAN+rVV10, so the intact ones that the energies use are only metastable.", "The program questioned the state or energy of the heaped cluster in HSE06+D3(BJ) (excitonic_instability)."]}, "run_times": ["relaxations with a learned potential, and not DFT, 5 runs (52 atoms): 1 to 15 s each on one shared H100.", "search for a cluster's structures on the learned potential PET-MAD-S v1.6.0 (52 atoms): 307 s on 8 vCPUs (Intel Xeon).", "search for a cluster's structures on the learned potential PET-OMat-S v1.0.0 (52 atoms): 248 s on 8 vCPUs (AMD EPYC).", "r²SCAN+rVV10 points of a first look at a cluster, in the DFT code, 7 runs (52 atoms): 11 to 13 s each on one H100.", "r²SCAN+rVV10 points of a first look at a cluster (first steps chosen on PET-MAD-S v1.6.0, corrected to them), in the DFT code, 5 runs (52 atoms): 18 to 20 s each on one H100.", "r²SCAN+rVV10 points of a first look at a cluster (first steps chosen on PET-OMat-S v1.0.0, corrected to them), in the DFT code, 6 runs (52 atoms): 17 to 18 s each on one H100.", "r²SCAN+rVV10 points that relax a cluster (first steps chosen on PET-MAD-S v1.6.0, corrected to them), in the DFT code, 3 runs (52 atoms): 21 to 24 s each on one H100.", "r²SCAN+rVV10 points that relax a cluster, in the DFT code, 2 runs (52 atoms): 12 s each on one H100.", "r²SCAN+rVV10 points that relax a cluster (first steps chosen on PET-OMat-S v1.0.0, corrected to them), in the DFT code (52 atoms): 31 s on one H100.", "r²SCAN+rVV10 points that relax a cluster, with the search for lower states (first steps chosen on PET-MAD-S v1.6.0, corrected to them), in the DFT code, 3 runs (52 atoms): 43 to 53 s each on one H100.", "r²SCAN+rVV10 points that relax a cluster, with the search for lower states, in the DFT code (52 atoms): 58 s on one H100.", "PBEsol points that relax a cluster, with the search for lower states (first steps chosen on PET-MAD-S v1.6.0, corrected to them), in the DFT code (52 atoms): 33 s on one H100.", "rev-vdW-DF2 points that relax a cluster, with the search for lower states (first steps chosen on PET-MAD-S v1.6.0, corrected to them), in the DFT code (52 atoms): 41 s on one H100.", "HSE06+D3(BJ) single point of a cluster on its slab, with the search for lower states, in the DFT code, 2 runs (52 atoms): 75 to 146 s each on one H100.", "r²SCAN+rVV10 single points of a cluster lifted off its slab, with the search for lower states, in the DFT code, 2 runs (4 atoms): 23 to 35 s each on one H100.", "PBEsol points that relax a cluster, with the search for lower states, in the DFT code (52 atoms): 31 s on one H100.", "rev-vdW-DF2 points that relax a cluster, with the search for lower states, in the DFT code (52 atoms): 34 s on one H100."]}